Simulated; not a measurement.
{"formula": "Ra2CdO2Cl2", "space_group": "C2/m", "property": "band gap", "method": {"name": "HSE06, without phonons or spin–orbit coupling, but for the values that name the coupling", "program": "dft", "known_error": "In our tests on crystals other than halides to which it gave 4 to 6 eV, HSE06 missed 14 measured band gaps by 0.4 eV on average, nearly always too narrow, and 28 edges of absorption by as much, either way."}, "notes": ["The change that spin–orbit coupling makes to the gap is from HSE06 made self-consistent with it.", "Coordinates of k are in the reciprocal axes of the conventional cell.", "The remaining notes are on the crystal's structure and ground state.", "Nearly all the compounds of Ra from which the hull is built are copies of like elements' compounds, so a missing competing phase is likelier than usual."], "values": {"band_gap_eV": 4.46, "gap_type": "indirect", "valence_top_at": "zone-boundary point k = (0.5, 0.5, 0)", "conduction_bottom_at": "Γ", "least_direct_gap_eV": 4.82, "least_direct_gap_at": "Γ", "band_gap_with_spin_orbit_eV": 4.38, "least_direct_gap_with_spin_orbit_eV": 4.67}, "structure": {"cell": {"a": 12.358, "b": 4.261, "c": 7.819, "beta": 120.85}, "sites": [["Ra", "4i", 0.1905, 0, 0.7403], ["Cd", "2a", 0, 0, 0], ["O", "4i", 0.1812, 0, 0.0716], ["Cl", "4i", 0.4394, 0, 0.6684]], "relaxed_in": "r²SCAN+rVV10", "starting_structure": "a guess, made by putting other elements into another crystal's structure, with its cell estimated from like compounds, by learned potentials and a fit to DFT's volumes"}, "ground_state": {"method": "r²SCAN+rVV10", "program": "dft", "energy_above_hull_meV_per_atom": 23, "band_gap_eV": 3.52, "band_gap_with_spin_orbit_eV": 3.46, "magnetic_order": "none"}, "run_times": {"this_property": ["HSE06 single point with band energies, 2 runs (7 atoms): 9 s (30 k-points, bands at 1 k-point) and 12 s (36 k-points, bands at 4 k-points) on 16 vCPUs (Intel Xeon).", "HSE06+SOC single point with band energies (7 atoms, 30 k-points, bands at 1 k-point): 5.0 min on 32 vCPUs (Intel Xeon).", "Together these used 2.8 vCPU-hours."]}}